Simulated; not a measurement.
{"material": "P6₃/mmc Mg(10-11) on P2₁/m HfS₃(001)", "family": "metals on semiconductors and insulators", "design": {"substrate": "HfS3", "film": "Mg", "fit": 1}, "method": "One abrupt interface between two stoichiometric slabs in vacuum, at 0 K, with the film strained to the substrate. Indices are on the axes of each space group's standard setting. Each crystal was relaxed beforehand in r²SCAN+rVV10 in VASP. The learned potential PET-MAD ranked its faces and endings, and with D3 chose the arrangement, and but for magnetic metals and some other magnets set the film's thinning and inner displacements and each slab's far face, which DFT holds as they are. r²SCAN+rVV10 in our DFT code (PAW, 480 eV, dipole correction) relaxed up to 6 Å on each side of the interface, and the same atoms of each slab alone, for up to three pairs of endings. The values are those of the pair with the highest work of separation less the cost of its two cuts, which is the potential's less what the bare slabs gain in DFT. Band edges are those of the unstrained bulk crystals in HSE06, plus any spin–orbit shift from r²SCAN in VASP, lined up by the atoms' potentials in each slab's middle, and followed to the interface along any field there.", "check_against_measurements": {"summary": "The barriers were compared with published measurements on 249 pairs, whatever face was measured and with a pair's two barriers related by its measured gap, and were 0.45 eV off for electrons and 0.53 for holes (root mean square), with the largest misses on wide gaps. Their differences between two substrates under one metal beat predicting none, though for electrons only narrowly without the gaps of over 5 eV, but those between two metals on one substrate didn't: they were 0.44 eV off against 0.38, though 70% of those measured at 0.2 eV or more had the right sign. The works were compared with those of 62 pairs, mostly from liquid drops on ceramics or glass and then raised by 28% (the median by which the solid metals' calculated surface energies exceed their liquids' measured surface tensions), and were 0.76 J/m² too high on average, most of all on nitrides, SiC and diamond, and their differences were worse than predicting none (1.04 against 0.54 J/m²). The dipole is unchecked. Where two metals' barriers were calculated to differ by 0.65 eV or more, the measured difference was typically a third of that, so a ranking of metals is the calculation's, and may not hold in real contacts. The 25 electron barriers that were calculated at 0.6 eV or less, with 1.5 eV or more for holes, were 0.5 eV too low on average. About a fifth of the library was added after this comparison: most of its magnets, ordered alloys and semimetals, every crystal of over 24 atoms, and those with Pr, Nd or a noble gas. Eleven electron barriers with those metals, seven of them Cr's, were then 0.77 eV off, or 0.43 without Cr on BN, which was 2.2 eV too low. Three more were stopped unfinished.", "properties": {"electron barrier": {"bar": "missed, with an error in a change of substrate of 0.63 eV, against a bar of 0.40 and 1.31 for predicting no change", "least_change_taken_as_resolved": "0.65 eV"}, "hole barrier": {"bar": "missed, with an error in a change of substrate of 0.80 eV, against a bar of 0.40 and 1.71 for predicting no change", "least_change_taken_as_resolved": "0.8 eV"}}, "failed": {"a barrier's change between two metals on one substrate": "an error of 0.44 eV, against a bar of 0.40 and 0.38 for predicting no change", "work of separation": "an error in a change of 1.04 J/m², against a bar of 0.45 and 0.54 for predicting no change"}}, "known_limit": "Against measurements of liquid metals on crystals with a gap, this method's works of separation did worse than predicting no change. They are those of ideal, clean faces, and can be many times the measured ones, above all on diamond, SiC and nitrides.", "warnings": ["Nothing tests how far the two crystals would react in time, or whether this interface could be grown. Other faces, endings or oxygen contents can give very different values."], "caution": "Some of these results are doubtful; see the notes after them.", "substrate": {"formula": "HfS3", "space_group": "P2_1/m", "lattice_lengths_A": [5.096, 3.591, 8.996], "face": "(001)", "cells_in_the_ending": 1, "outer_planes_before_relaxing": "S₂, Hf at 1.6 Å, S at 2.5 Å", "on_the_relaxed_bare_face": "each element's outermost atom lies at a depth of 0.0 Å for S and 1.6 Å for Hf", "hse06_gap_eV": 1.94, "r2scan_rvv10_gap_without_spin_orbit_coupling_eV": 1.41, "spin_orbit_coupling_included": true, "bare_ionisation_energy_eV": 6.54, "bare_electron_affinity_eV": 4.6}, "film": {"formula": "Mg", "space_group": "P6_3/mmc", "lattice_lengths_A": [3.142, 3.142, 5.236], "face": "(10-11)", "cells_in_the_ending": 1, "outer_planes_before_relaxing": "Mg, Mg at 0.4 Å, Mg at 2.4 Å, Mg at 2.8 Å", "note": "The lattice lengths are the unstrained crystal's, and the bare levels the strained film's.", "bare_work_function_eV": 3.87}, "fit": "5 cells of Mg(10-11) on 5 of HfS₃(001), with [11-2-3] along [1-10], in 91.5 Å² and 170 atoms; the film is strained by +2.1% and −3.3% in the plane and +0.5% along its normal", "values": {"electron_barrier_eV": 0.03, "hole_barrier_eV": 1.91, "work_of_separation_J_per_m2": 1.21, "shortest_distance_across_A": 2.45, "interface_dipole_eV": -0.76}, "standard_errors": {"electron_barrier_eV": 0.2, "hole_barrier_eV": 0.2, "interface_dipole_eV": 0.2}, "definitions": {"electron_barrier_eV": "The substrate's conduction edge less the Fermi level.", "hole_barrier_eV": "The Fermi level less the substrate's valence edge.", "work_of_separation_J_per_m2": "The energy to part the interface into two relaxed slabs, with the film still strained.", "shortest_distance_across_A": "The shortest distance between an atom of the substrate and one of the film.", "interface_dipole_eV": "How far joining raises the film's levels against the substrate's, from where a common vacuum level puts them.", "standard_errors": "Rough allowances for tied endings, a field in a slab, charge in r²SCAN's bands or a semimetal's gap on the k-mesh. They aren't statistical, and leave out the method's own error."}, "search": ["the learned potential PET-MAD, with D3's dispersion, relaxed 32 placings, and has a work of separation of 1.27 J/m² for this one", "HfS₃ ends, before relaxing and in one cell of its face, in S₂, Hf at 1.6 Å, S at 2.5 Å", "Mg ends, before relaxing and in one cell of its face, in Mg, Mg at 0.4 Å, Mg at 2.4 Å, Mg at 2.8 Å"], "other_endings": [], "bonding": "shortest distance across 2.45 Å (Mg–S, the film's atom first); contacts within 1.17 times their covalent radii and 0.7 Å of both atoms' shortest: Mg–S 15.3 per nm² at 2.45–2.81 Å", "structure": {"cell_A": [[3.591, 5.096, 0.0], [-10.773, 10.191, 0.0], [0.0, 0.0, 50.4]], "symbols": "S S Hf S S Hf S S S S Hf S S Hf S S S S Hf S S Hf S S S S Hf S S Hf S S S S Hf S S Hf S S S S Hf S S Hf S S S S Hf S S Hf S S S S Hf S S Hf S S S S Hf S S Hf S S S S Hf S S Hf S S S S Hf S S Hf S S S S Hf S S Hf S S S S Hf S S Hf S S S S Hf S S Hf S S S S Hf S S Hf S S Mg Mg Mg Mg Mg Mg Mg Mg Mg Mg Mg Mg Mg Mg Mg Mg Mg Mg Mg Mg Mg Mg Mg Mg Mg Mg Mg Mg Mg Mg Mg Mg Mg Mg Mg Mg Mg Mg Mg Mg Mg Mg Mg Mg Mg Mg Mg Mg Mg Mg", "substrate_atoms": 120, "positions_from_the_learned_potential_A": [[-9.87, 10.03, 7.4], [-6.29, 12.11, 7.41], [-4.49, 11.07, 8.96], [-8.08, 8.52, 9.86], [-6.29, 11.07, 10.81], [-6.28, 13.61, 11.71], [-4.49, 12.57, 13.25], [-8.08, 9.55, 13.27], [-6.28, 11.22, 16.31], [-6.28, 13.29, 16.32], [-4.49, 12.25, 17.87], [-8.08, 9.7, 18.77], [-6.28, 12.24, 19.72], [-9.87, 9.7, 20.62], [-8.08, 8.65, 22.17], [-4.49, 10.73, 22.19], [-6.28, 12.39, 25.23], [-9.87, 9.37, 25.24], [-8.08, 8.33, 26.79], [-4.43, 10.87, 27.71], [-6.3, 13.42, 28.63], [-6.23, 10.84, 29.49], [-8.06, 9.71, 31.02], [-4.52, 12.17, 30.94], [-2.69, 10.03, 7.4], [-2.7, 7.01, 7.41], [-0.9, 5.97, 8.96], [-0.9, 8.52, 9.86], [-2.69, 5.97, 10.81], [-2.69, 8.52, 11.71], [-0.9, 7.48, 13.25], [-4.49, 4.45, 13.27], [-2.69, 6.12, 16.31], [-2.69, 8.19, 16.32], [-0.9, 7.15, 17.87], [-4.49, 4.6, 18.77], [-2.69, 7.15, 19.72], [-2.69, 9.7, 20.62], [-0.9, 8.65, 22.17], [-0.9, 5.63, 22.19], [-2.69, 7.3, 25.23], [-2.69, 9.37, 25.24], [-0.9, 8.33, 26.79], [-0.89, 5.76, 27.77], [-2.64, 8.34, 28.65], [-2.71, 5.8, 29.56], [-4.43, 4.73, 31.24], [-1.02, 6.8, 31.31], [-6.28, 10.03, 7.4], [-6.29, 7.01, 7.41], [-4.49, 5.97, 8.96], [-4.49, 8.52, 9.86], [-6.29, 5.97, 10.81], [-6.28, 8.52, 11.71], [-4.49, 7.48, 13.25], [-4.49, 9.55, 13.27], [-6.28, 6.12, 16.31], [-6.28, 8.19, 16.32], [-4.49, 7.15, 17.87], [-4.49, 9.7, 18.77], [-6.28, 7.15, 19.72], [-6.28, 9.7, 20.62], [-4.49, 8.65, 22.17], [-4.49, 5.63, 22.19], [-6.28, 7.3, 25.23], [-6.28, 9.37, 25.24], [-4.49, 8.33, 26.79], [-4.49, 5.81, 27.75], [-6.28, 8.34, 28.61], [-2.67, 10.92, 29.6], [-4.48, 9.49, 31.04], [-4.46, 7.35, 30.99], [0.9, 4.94, 7.4], [0.89, 1.92, 7.41], [-8.08, 11.07, 8.96], [-8.08, 13.62, 9.86], [-9.88, 11.07, 10.81], [0.9, 3.42, 11.71], [-8.08, 12.57, 13.25], [2.69, 4.45, 13.27], [-9.87, 11.22, 16.31], [0.9, 3.1, 16.32], [-8.08, 12.25, 17.87], [2.69, 4.6, 18.77], [0.9, 2.05, 19.72], [0.9, 4.6, 20.62], [-8.08, 13.75, 22.17], [-8.08, 10.73, 22.19], [0.9, 2.2, 25.23], [0.9, 4.28, 25.24], [-8.08, 13.42, 26.79], [-8.09, 10.87, 27.72], [0.92, 3.22, 28.63], [-9.91, 10.87, 29.52], [2.66, 4.51, 31.21], [-8.06, 11.89, 31.05], [-2.69, 4.94, 7.4], [0.89, 7.01, 7.41], [-0.9, 0.88, 8.96], [-0.9, 3.43, 9.86], [0.9, 5.97, 10.81], [-2.69, 3.42, 11.71], [-0.9, 2.38, 13.25], [-0.9, 4.45, 13.27], [0.9, 6.12, 16.31], [-2.69, 3.1, 16.32], [-0.9, 2.05, 17.87], [-0.9, 4.6, 18.77], [0.9, 7.15, 19.72], [-2.69, 4.6, 20.62], [-0.9, 3.56, 22.17], [2.69, 5.63, 22.19], [0.9, 7.3, 25.23], [-2.69, 4.28, 25.24], [-0.9, 3.23, 26.79], [2.64, 5.78, 27.75], [-2.74, 3.22, 28.67], [0.88, 5.74, 29.6], [-0.86, 4.16, 31.03], [-0.88, 2.05, 31.01], [-0.94, 8.31, 43.0], [-3.31, 6.2, 42.69], [-1.86, 10.09, 40.6], [-1.42, 6.95, 40.22], [-3.54, 5.74, 38.17], [-2.38, 8.72, 37.79], [-4.45, 7.55, 35.76], [-4.05, 4.35, 35.39], [-2.47, 8.44, 32.91], [-4.96, 6.29, 33.19], [-3.81, 9.33, 43.0], [-6.19, 7.22, 42.69], [-4.73, 11.11, 40.6], [-4.29, 7.97, 40.22], [-6.41, 6.76, 38.17], [-5.25, 9.74, 37.79], [-7.32, 8.56, 35.87], [-3.27, 10.44, 35.4], [-5.39, 9.42, 33.49], [-4.19, 12.35, 33.33], [-6.68, 10.34, 43.0], [-5.47, 13.33, 42.69], [-7.61, 12.13, 40.6], [-7.16, 8.99, 40.22], [-5.69, 12.87, 38.17], [-8.13, 10.76, 37.79], [-6.66, 14.63, 35.72], [-6.19, 11.54, 35.44], [-8.29, 10.32, 33.52], [-7.1, 13.2, 33.04], [-9.55, 11.36, 43.0], [2.43, 4.16, 42.69], [0.29, 2.96, 40.6], [-10.03, 10.01, 40.22], [2.21, 3.7, 38.17], [-0.23, 1.59, 37.79], [1.24, 5.47, 35.71], [-9.1, 12.55, 35.37], [-0.44, 1.1, 33.34], [0.8, 4.14, 33.01], [-1.65, 2.19, 43.0], [-0.44, 5.18, 42.69], [-2.58, 3.98, 40.6], [1.46, 5.93, 40.22], [-0.66, 4.72, 38.17], [0.49, 7.7, 37.79], [-1.68, 6.52, 35.67], [-1.18, 3.39, 35.36], [0.29, 7.23, 33.49], [-2.2, 5.09, 32.94]], "relaxed_positions_A": [[-9.87, 10.03, 7.4], [-6.29, 12.11, 7.41], [-4.49, 11.07, 8.96], [-8.08, 8.52, 9.86], [-6.29, 11.07, 10.81], [-6.28, 13.61, 11.71], [-4.49, 12.57, 13.25], [-8.08, 9.55, 13.27], [-6.28, 11.22, 16.31], [-6.28, 13.29, 16.32], [-4.49, 12.25, 17.87], [-8.08, 9.7, 18.77], [-6.28, 12.24, 19.72], [-9.87, 9.7, 20.62], [-8.08, 8.65, 22.17], [-4.49, 10.73, 22.19], [-6.28, 12.39, 25.23], [-9.87, 9.37, 25.24], [-8.08, 8.33, 26.79], [-4.44, 10.87, 27.72], [-6.3, 13.42, 28.63], [-6.24, 10.83, 29.52], [-8.07, 9.69, 31.04], [-4.51, 12.16, 30.96], [-2.69, 10.03, 7.4], [-2.7, 7.01, 7.41], [-0.9, 5.97, 8.96], [-0.9, 8.52, 9.86], [-2.69, 5.97, 10.81], [-2.69, 8.52, 11.71], [-0.9, 7.48, 13.25], [-4.49, 4.45, 13.27], [-2.69, 6.12, 16.31], [-2.69, 8.19, 16.32], [-0.9, 7.15, 17.87], [-4.49, 4.6, 18.77], [-2.69, 7.15, 19.72], [-2.69, 9.7, 20.62], [-0.9, 8.65, 22.17], [-0.9, 5.63, 22.19], [-2.69, 7.3, 25.23], [-2.69, 9.37, 25.24], [-0.9, 8.33, 26.79], [-0.9, 5.76, 27.75], [-2.65, 8.34, 28.65], [-2.7, 5.8, 29.59], [-4.45, 4.72, 31.23], [-0.94, 6.83, 31.24], [-6.28, 10.03, 7.4], [-6.29, 7.01, 7.41], [-4.49, 5.97, 8.96], [-4.49, 8.52, 9.86], [-6.29, 5.97, 10.81], [-6.28, 8.52, 11.71], [-4.49, 7.48, 13.25], [-4.49, 9.55, 13.27], [-6.28, 6.12, 16.31], [-6.28, 8.19, 16.32], [-4.49, 7.15, 17.87], [-4.49, 9.7, 18.77], [-6.28, 7.15, 19.72], [-6.28, 9.7, 20.62], [-4.49, 8.65, 22.17], [-4.49, 5.63, 22.19], [-6.28, 7.3, 25.23], [-6.28, 9.37, 25.24], [-4.49, 8.33, 26.79], [-4.48, 5.8, 27.74], [-6.29, 8.33, 28.61], [-2.66, 10.91, 29.62], [-4.49, 9.49, 31.02], [-4.47, 7.31, 30.99], [0.9, 4.94, 7.4], [0.89, 1.92, 7.41], [-8.08, 11.07, 8.96], [-8.08, 13.62, 9.86], [-9.88, 11.07, 10.81], [0.9, 3.42, 11.71], [-8.08, 12.57, 13.25], [2.69, 4.45, 13.27], [-9.87, 11.22, 16.31], [0.9, 3.1, 16.32], [-8.08, 12.25, 17.87], [2.69, 4.6, 18.77], [0.9, 2.05, 19.72], [0.9, 4.6, 20.62], [-8.08, 13.75, 22.17], [-8.08, 10.73, 22.19], [0.9, 2.2, 25.23], [0.9, 4.28, 25.24], [-8.08, 13.42, 26.79], [-8.1, 10.87, 27.72], [0.91, 3.22, 28.63], [-9.92, 10.85, 29.55], [2.66, 4.52, 31.2], [-8.06, 11.89, 31.07], [-2.69, 4.94, 7.4], [0.89, 7.01, 7.41], [-0.9, 0.88, 8.96], [-0.9, 3.43, 9.86], [0.9, 5.97, 10.81], [-2.69, 3.42, 11.71], [-0.9, 2.38, 13.25], [-0.9, 4.45, 13.27], [0.9, 6.12, 16.31], [-2.69, 3.1, 16.32], [-0.9, 2.05, 17.87], [-0.9, 4.6, 18.77], [0.9, 7.15, 19.72], [-2.69, 4.6, 20.62], [-0.9, 3.56, 22.17], [2.69, 5.63, 22.19], [0.9, 7.3, 25.23], [-2.69, 4.28, 25.24], [-0.9, 3.23, 26.79], [2.65, 5.78, 27.74], [-2.73, 3.22, 28.66], [0.86, 5.74, 29.62], [-0.88, 4.22, 31.03], [-0.89, 2.06, 31.02], [-0.89, 8.34, 43.17], [-3.27, 6.23, 42.87], [-1.82, 10.12, 40.77], [-1.37, 6.98, 40.4], [-3.49, 5.77, 38.34], [-2.33, 8.75, 37.97], [-4.44, 7.56, 35.89], [-4.02, 4.38, 35.52], [-2.49, 8.4, 33.3], [-4.95, 6.26, 33.24], [-3.76, 9.35, 43.17], [-6.14, 7.25, 42.87], [-4.69, 11.14, 40.77], [-4.24, 8.0, 40.4], [-6.36, 6.79, 38.34], [-5.21, 9.77, 37.97], [-7.29, 8.58, 35.97], [-3.28, 10.49, 35.56], [-5.38, 9.4, 33.51], [-4.22, 12.34, 33.38], [-6.64, 10.37, 43.17], [-5.42, 13.36, 42.87], [-7.56, 12.16, 40.77], [-7.12, 9.02, 40.4], [-5.64, 12.9, 38.34], [-8.08, 10.79, 37.97], [-6.63, 14.65, 35.83], [-6.2, 11.55, 35.56], [-8.29, 10.32, 33.56], [-7.12, 13.23, 33.11], [-9.51, 11.39, 43.17], [2.48, 4.19, 42.87], [0.34, 2.99, 40.77], [-9.99, 10.04, 40.4], [2.26, 3.73, 38.34], [-0.18, 1.62, 37.97], [1.27, 5.5, 35.83], [-9.1, 12.56, 35.48], [-0.44, 1.13, 33.38], [0.77, 4.15, 33.08], [-1.61, 2.22, 43.17], [-0.39, 5.21, 42.87], [-2.53, 4.01, 40.77], [1.5, 5.96, 40.4], [-0.62, 4.75, 38.34], [0.54, 7.73, 37.97], [-1.62, 6.52, 35.82], [-1.17, 3.39, 35.49], [0.29, 7.27, 33.49], [-2.16, 5.15, 33.05]], "largest_force_eV_per_A": 0.016}, "notes_on_the_results": {"warnings": ["The Fermi level has reached r²SCAN's own conduction band, whose carriers hold it back, so the barriers are less sure. The edges are read just behind the relaxed atoms."]}, "run_times": ["structure search with the learned potential PET-MAD and D3 (170 atoms): 232 s on 16 vCPUs (Intel Xeon).", "r²SCAN+rVV10 potentials and edges of a bulk crystal in our DFT code (8 atoms): 7 s on 16 vCPUs (Intel Xeon).", "HSE06 band edges of a bulk crystal in our DFT code (8 atoms): 13 s on 16 vCPUs (Intel Xeon).", "r²SCAN+rVV10 relaxation of a slab in our DFT code, 3 runs (50 to 170 atoms): 72 to 1,325 s each on 16 vCPUs (AMD EPYC, Intel Xeon).", "r²SCAN+rVV10 single point of a slab in our DFT code, 3 runs (50 to 170 atoms): 53 to 433 s each on 16 vCPUs (AMD EPYC, Intel Xeon)."]}